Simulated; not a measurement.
{"formula": "Ca2Ta2O7", "space_group": "Cmc2_1", "property": "elastic stiffness", "method": {"name": "r²SCAN, from the stresses under small strains with the atoms relaxed, at 0 K", "program": "dft", "known_error": "In our tests of r²SCAN on semiconductors and insulators without moments, the bulk modulus was typically 6% from the measured one (167 crystals), and the shear modulus 4%, mostly too high (57)."}, "notes": ["The values leave out spin–orbit coupling.", "The remaining notes are on the crystal's structure and ground state.", "In a wide-gap oxide of Ti, V, Nb, Ta, Mo or W, the gap in r²SCAN is typically 0 to 15% below the measured edge of absorption, by our tests."], "caution": "Some of these results are doubtful; see the notes after them.", "values": {"bulk_modulus_GPa": null, "shear_modulus_GPa": null, "young_modulus_GPa": null, "poisson_ratio": null, "elastically_stable": null, "elastic_constants_GPa": null, "density_g_per_cm3": 6.38}, "structure": {"cell": {"a": 3.902, "b": 26.639, "c": 5.546}, "sites": [["Ca", "4a", 0, 0.0557, 0], ["Ca", "4a", 0, 0.2164, 0.4353], ["Ta", "4a", 0, 0.34, 0.4627], ["Ta", "4a", 0, 0.4458, 0.9771], ["O", "4a", 0, 0.0443, 0.4724], ["O", "4a", 0, 0.148, 0.9757], ["O", "4a", 0, 0.2864, 0.6836], ["O", "4a", 0, 0.2981, 0.194], ["O", "4a", 0, 0.3906, 0.766], ["O", "4a", 0, 0.4104, 0.2812], ["O", "4a", 0, 0.488, 0.6679]], "relaxed_in": "r²SCAN", "starting_structure": "a guess, made by putting other elements into another crystal's structure, and relaxing or resizing it with learned potentials"}, "ground_state": {"method": "r²SCAN", "program": "dft", "energy_above_hull_meV_per_atom": 20, "magnetic_order": "none"}, "notes_on_the_results": {"notes": ["A strain of about 1% moves atoms by up to 0.16 Å, too far for the stresses to be taken as linear in it, so there are no reliable elastic constants. The crystal is very soft along that motion, or unstable. Atoms of the site Ca1, counting that element's sites in the structure's order, move furthest, one of them roughly along c, under the strain ε₁ = −1%, ε₄ = −1.5% (x along a and y in the plane of a and b).", "A linear fit to the stresses all the same gives, in GPa, C₁₁ = 330, C₁₂ = 50.1, C₁₃ = 88.2, C₂₂ = 146, C₂₃ = 31.2, C₃₃ = 205, C₄₄ = 37.2, C₅₅ = 94.9, C₆₆ = 78.4 (atoms relaxed under strains of about 1%, x along a and y in the plane of a and b). Hill's mean of those gives a bulk modulus of 105 GPa and a shear modulus of 70.9 GPa. These numbers may be far off, and don't count as results.", "The remaining notes are on the crystal's structure and ground state.", "The crystal lies 20 meV per atom above another structure of this formula, one built by analogy with a form of Ca₂Nb₂O₇, in space group P2_1."]}, "run_times": {"this_property": ["r²SCAN relaxation in a fixed cell for the elastic constants, 6 runs (22 atoms, 80 k-points): from 35 s (8 steps) to 49 s (11 steps) on 16 vCPUs (AMD EPYC), summing to 4.0 min."]}}